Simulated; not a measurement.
{"property": "nucleation of a metal on a surface: a small cluster, flat against heaped", "metal": "Cu", "atoms": 3, "substrate": "Si(100)-(2×1), with one NH₂ and one H on each dimer, and every NH₂ on the same side of the row", "series": ["Cu clusters on Si(100)-(2×1), with one NH₂ and one H on each dimer, and every NH₂ on the same side of the row, by the number of atoms", "Clusters of 3 atoms on Si(100)-(2×1), with one NH₂ and one H on each dimer, and every NH₂ on the same side of the row, by the metal", "Clusters of 3 Cu atoms, by the substrate"], "slab": "The slab was cut from the bulk crystal, with 7 atomic layers and an H-capped back. The lowest 2 layers and their H are held. The top's arrangement is the lowest in DFT of several that annealing with the learned potential PET-MAD-S proposed. Its cell has 88 atoms.", "method": "Plane-wave PAW DFT, with a dipole correction, a 2×2 k-mesh shifted off Γ and 0.03 eV of Gaussian smearing, from which the energies are extrapolated to none. r²SCAN+rVV10 (cutoff 510 eV) chose the structures. PBEsol (510 eV) and rev-vdW-DF2 (510 eV) relaxed those again wherever they give a value, with no wider search. All are on r²SCAN+rVV10's lattice. In the DFT code each final energy had a search for lower electronic states with collinear spins, which doesn't try every magnetic order. There is no spin–orbit, zero-point or thermal term, and no vibrations were calculated. The free atom is in each method's lowest state, which needn't be the real atom's.", "search": "The learned potentials PET-MAD-S v1.6.0 and PET-OMat-S v1.0.0 (with D3) and a third one relaxed 434 random, grown and altered starts, some of them as deep as the lone adatom, and any that split or came within 4.3 Å of its periodic image was dropped. r²SCAN+rVV10 at 450 eV on a 1×1 k-mesh shifted off Γ began to relax 31 of their low structures, and went on with 10, of which 8 had the full settings. A potential also chose some of the relaxations' steps, but every structure here ends on DFT's own forces (at most 0.06 eV/Å, or 0.08 in the other relaxed methods).", "definitions": "A cluster is heaped if an atom sits on top of others, or stands over 1.2 Å above one and clearly further from the slab, so an upright one counts. Any other is called flat, and can be tilted, puckered or even three-dimensional. Either may be a saddle. One under which a bond of the slab has parted counts apart, as reacted. Reactions, alloying and defects weren't searched for. But for their difference, the energies are of the lower of flat and heaped, and a positive binding is a gain.", "known_errors": "This method missed our own marks against measurements. In r²SCAN+rVV10, dimers' binding on metals had a median error of 47% (0.09 eV; always guessing the measured median gives 34%), too strong in 6 of 14, with the right sign in 10 of 11 changes over 0.1 eV. Lone atoms' binding, nearly all on metals, had a median error of 26% (0.53 eV; always guessing the measured median gives 15%), too strong in 21 of 26, with the right sign in 48 of 62 changes over 0.1 eV. Whether the flat cluster of six is the lower gave the observed wetting in 50 of 59 pairs, and wrongly said 'wets' in 9 and 'does not wet' in 0, while guessing that metals alone are wetted gets 50. No nitride, silica or passivated face was among these. A search of twice the effort from another seed, on 25 random pairs of this sort, ended over 0.1 eV lower for 8 of 129 structures and as much higher for 1 (by at most 1.2 eV, or 11% of that one's binding against free atoms). It found 6 forms that the first hadn't, and missed 3. With a denser mesh (and a metal one layer thicker) or a wider sheet, the binding per atom of 12 clusters of four against free atoms moved by at most 0.09 eV (2%). Heaped less flat moved by at most 0.11 eV (10% of its mean size), but for one case whose new search missed the lowest heap, by 2.0 eV.", "doubts": ["Some of these results are doubtful; see the notes after them."], "note": "Its heaped form reaches 1.3 Å deeper than the flat one, into the surface or a hollow of it, and so isn't a mound on top.", "energies_eV": {"heaped less flat, for the whole cluster (positive if flat is lower)": {"r²SCAN+rVV10": 0.16, "PBEsol": 0.2, "rev-vdW-DF2": 0.28}, "binding per atom, against lone adatoms": {"r²SCAN+rVV10": 0.6, "PBEsol": 0.46, "rev-vdW-DF2": 0.67}, "binding of the last atom, against a lone adatom": {"r²SCAN+rVV10": 1.0, "PBEsol": 0.92, "rev-vdW-DF2": 0.98}, "energy per atom over the bulk metal": {"r²SCAN+rVV10": 1.25, "PBEsol": 1.01, "rev-vdW-DF2": 1.1}, "binding per atom, against free atoms": {"r²SCAN+rVV10": 2.89, "PBEsol": 3.07, "rev-vdW-DF2": 2.49}}, "agreement_on_the_sign": {"heaped less flat, for the whole cluster (positive if flat is lower)": "all 3 methods agree", "binding per atom, against lone adatoms": "all 3 methods agree"}, "changes_of_form": ["Of the flat structures that r²SCAN+rVV10 followed, 5 became heaped. So the one that is given may be barely stable, or a saddle."], "reacted_over_the_lowest_intact_in_r²SCAN+rVV10_eV": -0.3, "structures_in_r²SCAN+rVV10": {"surface_cell_ang": [[10.87, 0.0], [0.0, 10.87]], "flat": {"shape": "planar", "raised_atoms": 0, "distances_between_neighbours_ang": [2.3, 2.33, 2.34], "each_atom's_nearest_in_the_slab_ang": ["N 1.95", "N 1.95", "H 1.84, H 1.84, Si 2.35, Si 2.48, Si 2.48"], "heights_over_the_clean_slab's_highest_atom_but_H_ang": [-0.34, -0.34, -0.73], "largest_move_of_a_slab_atom_but_H_ang": 0.57, "bader_charge_e": 0.44, "atoms'_Hirshfeld_moments_muB": [0.0, 0.0, 0.0], "moment_of_the_cell_muB": 0.0, "work_function_eV": 2.47, "binding_within_the_cluster_lifted_off_and_frozen_eV": 3.94, "binding_of_that_frozen_cluster_to_the_slab_eV": 4.71, "distance_to_its_periodic_image_ang": 8.7, "atoms_from_its_middle_ang": ["Cu 1.28 0.34 0.13", "Cu -0.34 -1.28 0.13", "Cu -0.94 0.94 -0.26"], "nearest_slab_atoms_ang": ["H -2.61 0.32 0.19", "H -0.32 2.61 0.19", "N -0.10 -3.19 0.41", "N 3.19 0.10 0.41", "Si -1.33 1.33 -2.54", "H 0.56 -3.33 1.17", "H 3.33 -0.55 1.17", "Si -3.16 0.50 -1.28", "Si -0.50 3.16 -1.28", "H -0.90 -3.82 0.57", "H 3.82 0.90 0.57", "Si 3.43 -0.59 -1.25", "Si 0.59 -3.43 -1.25", "Si 1.51 -1.51 -2.27"]}, "heaped": {"shape": "planar", "raised_atoms": 1, "distances_between_neighbours_ang": [2.35, 2.35, 2.39], "each_atom's_nearest_in_the_slab_ang": ["Si 2.37, Si 2.37, Si 2.40", "H 1.67, Si 2.35, Si 2.48", "N 2.05, N 2.12"], "heights_over_the_clean_slab's_highest_atom_but_H_ang": [-2.07, -0.72, -0.35], "largest_move_of_a_slab_atom_but_H_ang": 0.44, "bader_charge_e": 0.28, "atoms'_Hirshfeld_moments_muB": [0.0, 0.0, 0.0], "moment_of_the_cell_muB": 0.0, "work_function_eV": 2.54, "binding_within_the_cluster_lifted_off_and_frozen_eV": 3.9, "binding_of_that_frozen_cluster_to_the_slab_eV": 4.59, "distance_to_its_periodic_image_ang": 8.9, "atoms_from_its_middle_ang": ["Cu -0.68 -0.56 -1.02", "Cu -0.24 1.31 0.33", "Cu 0.92 -0.75 0.70"], "nearest_slab_atoms_ang": ["H -0.14 2.91 0.79", "N 2.84 -0.14 1.08", "N 0.35 -2.75 1.14", "Si -0.54 3.41 -0.69", "Si -0.01 0.06 -3.21", "Si -1.42 1.53 -1.84", "Si 1.46 -1.33 -1.83", "H -0.60 -2.68 1.47", "H 2.84 0.83 1.35", "H 3.39 -0.67 1.75", "Si 3.30 -0.45 -0.65", "Si 0.54 -3.15 -0.61", "H 0.88 -3.34 1.76", "Si -3.26 0.61 -0.63", "H -2.99 0.30 0.82"]}, "reacted": {"shape": "planar", "distances_between_neighbours_ang": [2.38, 2.41], "each_atom's_nearest_in_the_slab_ang": ["H 1.68, Si 2.32, Si 2.37, Si 2.38", "H 1.71, N 2.06", "H 1.59, H 1.72, Si 2.34, Si 2.35, Si 2.51"], "heights_over_the_clean_slab's_highest_atom_but_H_ang": [-0.75, -0.35, -0.71], "slab_bonds_parted": {"H–Si": 1}, "largest_move_of_a_slab_atom_but_H_ang": 0.45, "atoms'_Hirshfeld_moments_muB": [0.0, 0.0, 0.0], "moment_of_the_cell_muB": 0.0, "work_function_eV": 2.96, "distance_to_its_periodic_image_ang": 8.5, "atoms_from_its_middle_ang": ["Cu 1.19 1.73 -0.15", "Cu 0.54 -0.55 0.26", "Cu -1.73 -1.18 -0.11"], "nearest_slab_atoms_ang": ["H -0.55 -1.77 0.77", "H 2.07 3.11 0.25", "H -3.24 -1.89 0.28", "N 2.18 -1.78 0.45", "Si -0.84 0.99 -1.01", "Si -3.77 -1.56 -1.19", "Si -1.87 -0.68 -2.40", "Si 1.70 3.79 -1.20", "Si 0.77 2.01 -2.47", "H 1.89 -2.50 1.12", "H 2.97 -1.28 0.86", "H 3.98 0.93 0.61", "H -0.57 -3.89 0.73", "Si 2.70 -2.52 -1.12"]}}, "lone_adatom": {"binding_against_the_free_atom_eV": {"r²SCAN+rVV10": 2.29, "PBEsol": 2.61, "rev-vdW-DF2": 1.82}, "in_r²SCAN+rVV10": {"each_atom's_nearest_in_the_slab_ang": ["Si 2.39, Si 2.41, Si 2.42, Si 2.43, Si 2.44, Si 2.70"], "heights_over_the_clean_slab's_highest_atom_but_H_ang": [-2.91], "largest_move_of_a_slab_atom_but_H_ang": 0.17, "bader_charge_e": -0.07, "atoms'_Hirshfeld_moments_muB": [0.2], "moment_of_the_cell_muB": 1.0, "highest_filled_and_lowest_empty_level_on_the_mesh_from_the_vacuum_eV": [-3.21, -3.06]}}, "free_atom's_unpaired_electrons": {"r²SCAN+rVV10": 1.0, "PBEsol": 1.0, "rev-vdW-DF2": 1.0, "HSE06+D3(BJ)": 1.0}, "bulk_metal_cohesive_energy_eV": {"r²SCAN+rVV10": 4.14, "PBEsol": 4.08, "rev-vdW-DF2": 3.6}, "clean_slab_in_r²SCAN+rVV10": {"band_edges_from_the_vacuum_on_a_2x2_mesh_through_Gamma_eV": [-4.46, -3.2]}, "other_runs": "Those of the lone adatom, the clean slab and the other references are in this pair's record of two atoms, and each smaller cluster's in its own.", "notes_on_the_results": {"doubts": ["The lone adatom lies 2.9 Å below the slab's highest atom but H, and so in the surface or a hollow of it.", "Under the flat cluster of 2, a slab atom over 4.5 Å away moved by 1.0 Å, so its energy may include a change of the surface itself.", "An atom of the flat cluster of 2 lies 0.8 Å below the slab's highest atom but H, and so in the surface or a hollow of it.", "Under the heaped cluster of 2, a slab atom over 4.5 Å away moved by 1.7 Å, so its energy may include a change of the surface itself.", "An atom of the heaped cluster of 2 lies 5.5 Å below the slab's highest atom but H, and so in the surface or a hollow of it.", "Under the flat cluster, a slab atom over 4.5 Å away moved by 1.6 Å, so its energy may include a change of the surface itself.", "An atom of the flat cluster lies 0.7 Å below the slab's highest atom but H, and so in the surface or a hollow of it.", "Under the heaped cluster, a slab atom over 4.5 Å away moved by 1.0 Å, so its energy may include a change of the surface itself.", "An atom of the heaped cluster lies 2.1 Å below the slab's highest atom but H, and so in the surface or a hollow of it.", "In r²SCAN+rVV10 the lone adatom has sunk into the surface, while 3 of the 3 atoms of the cluster that the energies use lie over 1.5 Å higher. So its bindings against lone adatoms include the cost of bringing those up, and don't say how atoms bind when they meet on top of the surface.", "With 2 and 3 Cu a reacted structure lies lower in r²SCAN+rVV10, so the intact ones that the energies use are only metastable.", "The program questioned the state or energy of the heaped cluster of 2 in HSE06+D3(BJ) (gap_may_close)."]}, "run_times": ["relaxations with a learned potential, and not DFT, 4 runs (91 atoms): 1 to 25 s each on one shared H100.", "search for a cluster's structures on the learned potential PET-MAD-S v1.6.0 (91 atoms): 934 s on 8 vCPUs (AMD EPYC).", "search for a cluster's structures on the learned potential PET-OMat-S v1.0.0 (91 atoms): 387 s on 8 vCPUs (Intel Xeon).", "r²SCAN+rVV10 points of a first look at a cluster, in the DFT code, 12 runs (91 atoms): 100 to 185 s each on 8 vCPUs (AMD EPYC 9755, Intel Xeon).", "r²SCAN+rVV10 points of a first look at a cluster (first steps chosen on PET-MAD-S v1.6.0, corrected to them), in the DFT code, 9 runs (91 atoms): 79 to 190 s each on 8 vCPUs (AMD EPYC, AMD EPYC 9755, Intel Xeon).", "r²SCAN+rVV10 points of a first look at a cluster (first steps chosen on PET-OMat-S v1.0.0, corrected to them), in the DFT code, 10 runs (91 atoms): 56 to 266 s each on 8 vCPUs (AMD EPYC, Intel Xeon).", "r²SCAN+rVV10 points that relax a cluster (first steps chosen on PET-OMat-S v1.0.0, corrected to them), in the DFT code, 4 runs (91 atoms): 42 to 405 s each on 8 vCPUs (AMD EPYC, Intel Xeon).", "r²SCAN+rVV10 points that relax a cluster, in the DFT code, 4 runs (91 atoms): 96 to 152 s each on 8 vCPUs (AMD EPYC, Intel Xeon).", "r²SCAN+rVV10 points that relax a cluster, with the search for lower states (first steps chosen on PET-OMat-S v1.0.0, corrected to them), in the DFT code, 3 runs (91 atoms): 304 to 768 s each on 16 vCPUs (AMD EPYC, Intel Xeon, Intel Xeon 6975P-C).", "r²SCAN+rVV10 points that relax a cluster, with the search for lower states, in the DFT code, 4 runs (91 atoms): 442 to 934 s each on 16 vCPUs (Intel Xeon, Intel Xeon 6975P-C).", "r²SCAN+rVV10 points that relax a cluster (first steps chosen on PET-MAD-S v1.6.0, corrected to them), in the DFT code, 2 runs (91 atoms): 99 to 190 s each on 8 vCPUs (Intel Xeon).", "r²SCAN+rVV10 points that relax a cluster, with the search for lower states (first steps chosen on PET-MAD-S v1.6.0, corrected to them), in the DFT code (91 atoms): 378 s on 16 vCPUs (Intel Xeon).", "search for a cluster's structures at the lone adatom's depth, on the learned potential PET-MAD-S v1.6.0 (91 atoms): 119 s on 16 vCPUs (AMD EPYC).", "search for a cluster's structures at the lone adatom's depth, on the learned potential PET-OMat-S v1.0.0 (91 atoms): 163 s on 16 vCPUs (Intel Xeon).", "PBEsol points that relax a cluster, with the search for lower states (first steps chosen on PET-MAD-S v1.6.0, corrected to them), in the DFT code (91 atoms): 180 s on 16 vCPUs (Intel Xeon 6975P-C).", "rev-vdW-DF2 points that relax a cluster, with the search for lower states (first steps chosen on PET-MAD-S v1.6.0, corrected to them), in the DFT code (91 atoms): 688 s on 16 vCPUs (Intel Xeon).", "r²SCAN+rVV10 single points of a cluster lifted off its slab, with the search for lower states, in the DFT code, 2 runs (3 atoms): 81 to 130 s each on 8 vCPUs (AMD EPYC, AMD EPYC 9755).", "PBEsol points that relax a cluster, with the search for lower states (first steps chosen on PET-OMat-S v1.0.0, corrected to them), in the DFT code (91 atoms): 149 s on 16 vCPUs (Intel Xeon).", "rev-vdW-DF2 points that relax a cluster, with the search for lower states (first steps chosen on PET-OMat-S v1.0.0, corrected to them), in the DFT code (91 atoms): 179 s on 16 vCPUs (Intel Xeon)."]}